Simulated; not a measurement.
{"formula": "YGaTe3", "space_group": "Ama2", "property": "effective masses", "method": {"name": "r²SCAN+rVV10 without spin–orbit coupling or phonons, as the bare bands' conductivity masses, averaged over each edge's carriers at 300 K", "program": "The DFT code and BoltzTraP2 26.3.1", "known_error": "In our tests against HSE06 with spin–orbit coupling, r²SCAN's mean masses were 8% off for the electrons of 12 semiconductors and 13% off for the holes of nine, which were mostly too light."}, "notes": ["The layers lie in the ac plane.", "A carrier's mass is the harmonic mean over directions.", "The distance to the next band is the least at one k-point, among the states within 0.1 eV of the edge.", "Spin–orbit coupling on its heavy atoms can change the masses markedly.", "Coordinates of k are in the reciprocal axes of the conventional cell.", "The remaining notes are on the crystal's structure and ground state.", "Without spin–orbit coupling, a narrow gap in r²SCAN+rVV10 of a compound of Sb, Te, Hg or Tl can be too wide as well as too narrow.", "With spin–orbit coupling a gap in r²SCAN+rVV10 is usually too narrow, so it needn't be nearer the real one than the gap without."], "values": {"electron_mass_mₑ": 0.3, "electron_masses_by_direction_mₑ": {"along a": 0.16, "along c": 0.44, "along b": 0.59}, "electron_mass_within_layers_mₑ": 0.24, "electron_density_of_states_mass_mₑ": 0.33, "effective_density_of_conduction_states_at_300_K_per_cm3": 4.9e+18, "conduction_bottom_at": "zone-boundary point k = (0, 1, 0)", "distance_to_the_next_conduction_band_eV": 0.35, "hole_mass_mₑ": 0.4, "hole_masses_by_direction_mₑ": {"along a": 0.17, "along c": 0.88, "along b": 1.6}, "hole_mass_within_layers_mₑ": 0.29, "hole_density_of_states_mass_mₑ": 0.56, "effective_density_of_valence_states_at_300_K_per_cm3": 1e+19, "valence_top_at": "Γ", "distance_to_the_next_valence_band_eV": 0.23}, "structure": {"cell": {"a": 4.266, "b": 23.641, "c": 7.068}, "sites": [["Y", "4b", 0.25, 0.168, 0], ["Ga", "4b", 0.25, 0.3784, 0.0747], ["Te", "4b", 0.25, 0.0687, 0.7189], ["Te", "4b", 0.25, 0.2769, 0.2401], ["Te", "4b", 0.25, 0.3959, 0.7139]], "relaxed_in": "r²SCAN+rVV10", "starting_structure": "a guess, made by putting other elements into a known structure and scaling its cell"}, "ground_state": {"method": "r²SCAN+rVV10", "program": "dft", "energy_above_hull_meV_per_atom": 55, "magnetic_order": "none"}, "run_times": {"this_property": ["r²SCAN+rVV10 single point with band energies, 6 runs (10 atoms, 60 k-points): from 13 s (bands at 39 k-points) to 57 s (bands at 320 k-points) on 16 vCPUs (AMD EPYC), summing to 3.5 min.", "BoltzTraP2, band interpolation and Boltzmann transport (10 atoms, 6 bands, 517 irreducible k-points): 12 s on 4 vCPUs (Intel Xeon).", "Together these used 56 vCPU-minutes."]}}